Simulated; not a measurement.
{"series": "Selective deposition: SiH₂(NEt₂)₂ [bis(diethylamino)silane] on a layer of BuSH [butanethiol] on each surface", "what_changes": "the surface", "about": "These values are gathered from the members' own records, and the series may have further members that aren't given here. A pair of members is compared in the methods that have both. The methods disagree on it if two put it in opposite orders, each by more than any stated margin, and it's otherwise too close to tell if one is within that margin. Signs are counted likewise. A percentage is null where the mean size is within the margin. Agreement between methods doesn't show that they're right.", "quantities": [{"quantity": "the whole precursor's adsorption energy on the full layer, in eV", "methods_and_checks": ["Plane-wave PAW DFT on slabs in the DFT code. Learned potentials proposed the structures, r²SCAN+rVV10 converged them, and any other method is a single point on those. Energies have no zero-point terms. Each member has the fastest of its searched reactions, by transition-state theory at 250 °C and 10 Pa, so the sort can change along the series. A product can fall back until its by-product leaves, or until a further step uses it up, which is assumed to take a second. An H atom that splits off an arriving molecule on a metal is assumed not to return. The layer is one packing in a small periodic cell, on an ideal slab, and a missing molecule repeats in every cell. A real layer has a range of gaps, and boundaries and dirt, and can spread aside to make room. A co-reactant can also change it, as by hydrolysing a silane's remaining ligands. So these numbers don't say whether a real film grows. No barrier in a layer has been checked against a measurement. Forty cases on layers were searched again, from another seed and with twice the effort. In r²SCAN+rVV10, 76 bound states moved by 0.06 eV on average (5% of the binding), and three were lower by 0.2 to 0.9 eV. 126 reactions' tops moved by 0.15 eV (13% of their mean distance from the gas's level): 12 were lower by 0.2 to 1.3 eV, and 14 higher by 0.2 to 1.0. So the fastest rate at 250 °C moved over a hundredfold on 17 of 75 faces. Both searches share their potentials and their rules for sites, and can miss the same path. These are calculated steps on ideal slabs, and no forecast of whether or where a film grows, even where the methods agree. A rule that we built on such steps called 22 of 50 published cases of selective deposition rightly (44%), where always saying “no selectivity” gets 25."], "members": [{"member": "bare Cu(111)", "r²SCAN+rVV10": -0.46, "rev-vdW-DF2": -0.44, "optB88-vdW": -0.71}, {"member": "bare Mo(110)", "r²SCAN+rVV10": -0.52, "rev-vdW-DF2": -0.46, "optB88-vdW": -0.72}, {"member": "bare Ru(0001)", "r²SCAN+rVV10": -0.61, "rev-vdW-DF2": -0.53, "optB88-vdW": -0.81}, {"member": "bare W(110)", "r²SCAN+rVV10": -0.47, "rev-vdW-DF2": -0.41, "optB88-vdW": -0.66}], "agreement": {"margin": 0.1, "all methods": {"on_each_member's_sign": {"agree": 4, "disagree": 0}, "on_each_pair's_order": {"agree": 1, "disagree": 0, "too_close_to_tell": 5}}, "rev-vdW-DF2 against r²SCAN+rVV10": {"on_each_member's_sign": {"agree": 4, "disagree": 0}, "on_each_pair's_order": {"agree": 1, "disagree": 0, "too_close_to_tell": 5}, "mean_difference": 0.055, "mean_absolute_difference_as_percent_of_the_mean_size": 10.7, "mean_absolute_difference_in_changes_between_members_as_percent_of_their_mean_size": null}, "optB88-vdW against r²SCAN+rVV10": {"on_each_member's_sign": {"agree": 4, "disagree": 0}, "on_each_pair's_order": {"agree": 1, "disagree": 0, "too_close_to_tell": 5}, "mean_difference": -0.21, "mean_absolute_difference_as_percent_of_the_mean_size": 40.8, "mean_absolute_difference_in_changes_between_members_as_percent_of_their_mean_size": null}}}, {"quantity": "the energy of the fastest reaction's top on the full layer, from the reactants, in eV", "methods_and_checks": ["Plane-wave PAW DFT on slabs in the DFT code. Learned potentials proposed the structures, r²SCAN+rVV10 converged them, and any other method is a single point on those. Energies have no zero-point terms. Each member has the fastest of its searched reactions, by transition-state theory at 250 °C and 10 Pa, so the sort can change along the series. A product can fall back until its by-product leaves, or until a further step uses it up, which is assumed to take a second. An H atom that splits off an arriving molecule on a metal is assumed not to return. The layer is one packing in a small periodic cell, on an ideal slab, and a missing molecule repeats in every cell. A real layer has a range of gaps, and boundaries and dirt, and can spread aside to make room. A co-reactant can also change it, as by hydrolysing a silane's remaining ligands. So these numbers don't say whether a real film grows. No barrier in a layer has been checked against a measurement. Forty cases on layers were searched again, from another seed and with twice the effort. In r²SCAN+rVV10, 76 bound states moved by 0.06 eV on average (5% of the binding), and three were lower by 0.2 to 0.9 eV. 126 reactions' tops moved by 0.15 eV (13% of their mean distance from the gas's level): 12 were lower by 0.2 to 1.3 eV, and 14 higher by 0.2 to 1.0. So the fastest rate at 250 °C moved over a hundredfold on 17 of 75 faces. Both searches share their potentials and their rules for sites, and can miss the same path. These are calculated steps on ideal slabs, and no forecast of whether or where a film grows, even where the methods agree. A rule that we built on such steps called 22 of 50 published cases of selective deposition rightly (44%), where always saying “no selectivity” gets 25."], "members": [{"member": "bare Cu(111)", "note": "SiH₂(NEt₂)₂ → C₈H₂₁N₂Si* + H*, by C–H scission. Its top is a constrained structure, and no saddle.", "r²SCAN+rVV10": 3.13, "rev-vdW-DF2": 3.06, "optB88-vdW": 2.59}, {"member": "bare Mo(110)", "note": "SiH₂(NEt₂)₂ → C₈H₂₁N₂Si* + H*, by C–H scission. Its top is a constrained structure, and no saddle.", "r²SCAN+rVV10": 4.57, "rev-vdW-DF2": 4.76, "optB88-vdW": 4.53}, {"member": "bare Ru(0001)", "note": "SiH₂(NEt₂)₂ → C₈H₂₁N₂Si* + H*, by C–H scission. Somewhere on its path inhibitors have moved across the face, with no barrier calculated for that.", "r²SCAN+rVV10": 2.25, "rev-vdW-DF2": 2.69, "optB88-vdW": 2.4}, {"member": "bare W(110)", "note": "SiH₂(NEt₂)₂ → SiH₂(NEt₂)* + NEt₂*. Its top is a constrained structure, and no saddle. Somewhere on its path inhibitors have moved across the face, with no barrier calculated for that.", "r²SCAN+rVV10": 8.11, "rev-vdW-DF2": 8.73, "optB88-vdW": 8.87}], "agreement": {"margin": 0.1, "all methods": {"on_each_member's_sign": {"agree": 4, "disagree": 0}, "on_each_pair's_order": {"agree": 6, "disagree": 0}}, "rev-vdW-DF2 against r²SCAN+rVV10": {"on_each_member's_sign": {"agree": 4, "disagree": 0}, "on_each_pair's_order": {"agree": 6, "disagree": 0}, "mean_difference": 0.295, "mean_absolute_difference_as_percent_of_the_mean_size": 7.3, "mean_absolute_difference_in_changes_between_members_as_percent_of_their_mean_size": 12.2}, "optB88-vdW against r²SCAN+rVV10": {"on_each_member's_sign": {"agree": 4, "disagree": 0}, "on_each_pair's_order": {"agree": 6, "disagree": 0}, "mean_difference": 0.0825, "mean_absolute_difference_as_percent_of_the_mean_size": 8.3, "mean_absolute_difference_in_changes_between_members_as_percent_of_their_mean_size": 21.5}}}, {"quantity": "the whole precursor's adsorption energy on the layer with one molecule missing, in eV", "methods_and_checks": ["Plane-wave PAW DFT on slabs in the DFT code. Learned potentials proposed the structures, r²SCAN+rVV10 converged them, and any other method is a single point on those. Energies have no zero-point terms. Each member has the fastest of its searched reactions, by transition-state theory at 250 °C and 10 Pa, so the sort can change along the series. A product can fall back until its by-product leaves, or until a further step uses it up, which is assumed to take a second. An H atom that splits off an arriving molecule on a metal is assumed not to return. The layer is one packing in a small periodic cell, on an ideal slab, and a missing molecule repeats in every cell. A real layer has a range of gaps, and boundaries and dirt, and can spread aside to make room. A co-reactant can also change it, as by hydrolysing a silane's remaining ligands. So these numbers don't say whether a real film grows. No barrier in a layer has been checked against a measurement. Forty cases on layers were searched again, from another seed and with twice the effort. In r²SCAN+rVV10, 76 bound states moved by 0.06 eV on average (5% of the binding), and three were lower by 0.2 to 0.9 eV. 126 reactions' tops moved by 0.15 eV (13% of their mean distance from the gas's level): 12 were lower by 0.2 to 1.3 eV, and 14 higher by 0.2 to 1.0. So the fastest rate at 250 °C moved over a hundredfold on 17 of 75 faces. Both searches share their potentials and their rules for sites, and can miss the same path. These are calculated steps on ideal slabs, and no forecast of whether or where a film grows, even where the methods agree. A rule that we built on such steps called 22 of 50 published cases of selective deposition rightly (44%), where always saying “no selectivity” gets 25."], "members": [{"member": "bare Cu(111)", "r²SCAN+rVV10": -0.67, "rev-vdW-DF2": -0.57, "optB88-vdW": -0.95}, {"member": "bare Mo(110)", "r²SCAN+rVV10": -0.47, "rev-vdW-DF2": -0.5, "optB88-vdW": -0.77}, {"member": "bare Ru(0001)", "r²SCAN+rVV10": -0.63, "rev-vdW-DF2": -0.59, "optB88-vdW": -0.91}, {"member": "bare W(110)", "r²SCAN+rVV10": -0.6, "rev-vdW-DF2": -0.55, "optB88-vdW": -0.86}], "agreement": {"margin": 0.1, "all methods": {"on_each_member's_sign": {"agree": 4, "disagree": 0}, "on_each_pair's_order": {"agree": 0, "disagree": 0, "too_close_to_tell": 6}}, "rev-vdW-DF2 against r²SCAN+rVV10": {"on_each_member's_sign": {"agree": 4, "disagree": 0}, "on_each_pair's_order": {"agree": 0, "disagree": 0, "too_close_to_tell": 6}, "mean_difference": 0.04, "mean_absolute_difference_as_percent_of_the_mean_size": 9.3, "mean_absolute_difference_in_changes_between_members_as_percent_of_their_mean_size": 63.5}, "optB88-vdW against r²SCAN+rVV10": {"on_each_member's_sign": {"agree": 4, "disagree": 0}, "on_each_pair's_order": {"agree": 2, "disagree": 0, "too_close_to_tell": 4}, "mean_difference": -0.28, "mean_absolute_difference_as_percent_of_the_mean_size": 47.3, "mean_absolute_difference_in_changes_between_members_as_percent_of_their_mean_size": 19.0}}}, {"quantity": "the energy of the fastest reaction's top on the layer with one molecule missing, from the reactants, in eV", "methods_and_checks": ["Plane-wave PAW DFT on slabs in the DFT code. Learned potentials proposed the structures, r²SCAN+rVV10 converged them, and any other method is a single point on those. Energies have no zero-point terms. Each member has the fastest of its searched reactions, by transition-state theory at 250 °C and 10 Pa, so the sort can change along the series. A product can fall back until its by-product leaves, or until a further step uses it up, which is assumed to take a second. An H atom that splits off an arriving molecule on a metal is assumed not to return. The layer is one packing in a small periodic cell, on an ideal slab, and a missing molecule repeats in every cell. A real layer has a range of gaps, and boundaries and dirt, and can spread aside to make room. A co-reactant can also change it, as by hydrolysing a silane's remaining ligands. So these numbers don't say whether a real film grows. No barrier in a layer has been checked against a measurement. Forty cases on layers were searched again, from another seed and with twice the effort. In r²SCAN+rVV10, 76 bound states moved by 0.06 eV on average (5% of the binding), and three were lower by 0.2 to 0.9 eV. 126 reactions' tops moved by 0.15 eV (13% of their mean distance from the gas's level): 12 were lower by 0.2 to 1.3 eV, and 14 higher by 0.2 to 1.0. So the fastest rate at 250 °C moved over a hundredfold on 17 of 75 faces. Both searches share their potentials and their rules for sites, and can miss the same path. These are calculated steps on ideal slabs, and no forecast of whether or where a film grows, even where the methods agree. A rule that we built on such steps called 22 of 50 published cases of selective deposition rightly (44%), where always saying “no selectivity” gets 25."], "members": [{"member": "bare Cu(111)", "note": "SiH₂(NEt₂)₂ → C₈H₂₁N₂Si* + H*, by C–H scission.", "r²SCAN+rVV10": 1.61, "rev-vdW-DF2": 1.99, "optB88-vdW": 1.66}, {"member": "bare Mo(110)", "note": "SiH₂(NEt₂)₂ → C₈H₂₁N₂Si* + H*, by C–H scission.", "r²SCAN+rVV10": 1.06, "rev-vdW-DF2": 1.27, "optB88-vdW": 0.96}, {"member": "bare Ru(0001)", "note": "SiH₂(NEt₂)₂ → SiH(NEt₂)₂* + H*.", "r²SCAN+rVV10": 0.28, "rev-vdW-DF2": 0.91, "optB88-vdW": 0.76}, {"member": "bare W(110)", "note": "SiH₂(NEt₂)₂ → SiH(NEt₂)₂* + H*. Its top is a constrained structure, and no saddle. Somewhere on its path inhibitors have moved across the face, with no barrier calculated for that.", "r²SCAN+rVV10": 2.59, "rev-vdW-DF2": 3.14, "optB88-vdW": 3.0}], "agreement": {"margin": 0.1, "all methods": {"on_each_member's_sign": {"agree": 4, "disagree": 0}, "on_each_pair's_order": {"agree": 6, "disagree": 0}}, "rev-vdW-DF2 against r²SCAN+rVV10": {"on_each_member's_sign": {"agree": 4, "disagree": 0}, "on_each_pair's_order": {"agree": 6, "disagree": 0}, "mean_difference": 0.443, "mean_absolute_difference_as_percent_of_the_mean_size": 31.9, "mean_absolute_difference_in_changes_between_members_as_percent_of_their_mean_size": 19.1}, "optB88-vdW against r²SCAN+rVV10": {"on_each_member's_sign": {"agree": 4, "disagree": 0}, "on_each_pair's_order": {"agree": 6, "disagree": 0}, "mean_difference": 0.21, "mean_absolute_difference_as_percent_of_the_mean_size": 18.8, "mean_absolute_difference_in_changes_between_members_as_percent_of_their_mean_size": 28.1}}}]}